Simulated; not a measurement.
{"material": "Cmcm TaB(010) on R-3m Ba₂NF(10-11)", "family": "metals on semiconductors and insulators", "design": {"substrate": "Ba2NF", "film": "TaB", "fit": 1}, "method": "One abrupt interface between two stoichiometric slabs in vacuum, at 0 K, with the film strained to the substrate. Indices are on the axes of each space group's standard setting. Each crystal was relaxed beforehand in r²SCAN+rVV10 in VASP. The learned potential PET-MAD ranked its faces and endings, and with D3 chose the arrangement, and but for magnetic metals and some other magnets set the film's thinning and inner displacements and each slab's far face, which DFT holds as they are. r²SCAN+rVV10 in our DFT code (PAW, 480 eV, dipole correction) relaxed up to 6 Å on each side of the interface, and the same atoms of each slab alone, for up to three pairs of endings. The values are those of the pair with the highest work of separation less the cost of its two cuts, which is the potential's less what the bare slabs gain in DFT. Band edges are those of the unstrained bulk crystals in HSE06, plus any spin–orbit shift from r²SCAN in VASP, lined up by the atoms' potentials in each slab's middle, and followed to the interface along any field there.", "check_against_measurements": {"summary": "The barriers were compared with published measurements on 249 pairs, whatever face was measured and with a pair's two barriers related by its measured gap, and were 0.45 eV off for electrons and 0.53 for holes (root mean square), with the largest misses on wide gaps. Their differences between two substrates under one metal beat predicting none, though for electrons only narrowly without the gaps of over 5 eV, but those between two metals on one substrate didn't: they were 0.44 eV off against 0.38, though 70% of those measured at 0.2 eV or more had the right sign. The works were compared with those of 62 pairs, mostly from liquid drops on ceramics or glass and then raised by 28% (the median by which the solid metals' calculated surface energies exceed their liquids' measured surface tensions), and were 0.76 J/m² too high on average, most of all on nitrides, SiC and diamond, and their differences were worse than predicting none (1.04 against 0.54 J/m²). The dipole is unchecked. Where two metals' barriers were calculated to differ by 0.65 eV or more, the measured difference was typically a third of that, so a ranking of metals is the calculation's, and may not hold in real contacts. The 25 electron barriers that were calculated at 0.6 eV or less, with 1.5 eV or more for holes, were 0.5 eV too low on average. About a fifth of the library was added after this comparison: most of its magnets, ordered alloys and semimetals, every crystal of over 24 atoms, and those with Pr, Nd or a noble gas. Eleven electron barriers with those metals, seven of them Cr's, were then 0.77 eV off, or 0.43 without Cr on BN, which was 2.2 eV too low. Three more were stopped unfinished.", "properties": {"electron barrier": {"bar": "missed, with an error in a change of substrate of 0.63 eV, against a bar of 0.40 and 1.31 for predicting no change", "least_change_taken_as_resolved": "0.65 eV"}, "hole barrier": {"bar": "missed, with an error in a change of substrate of 0.80 eV, against a bar of 0.40 and 1.71 for predicting no change", "least_change_taken_as_resolved": "0.8 eV"}}, "failed": {"a barrier's change between two metals on one substrate": "an error of 0.44 eV, against a bar of 0.40 and 0.38 for predicting no change", "work of separation": "an error in a change of 1.04 J/m², against a bar of 0.45 and 0.54 for predicting no change"}}, "known_limit": "Against measurements of liquid metals on crystals with a gap, this method's works of separation did worse than predicting no change. They are those of ideal, clean faces, and can be many times the measured ones, above all on diamond, SiC and nitrides. Our DFT code often warns that a k-mesh, which is shifted off Γ, lacks the crystal's symmetry. For 107 bulk crystals with that warning, the HSE06 gaps were within 0.1 eV of VASP's. Its effect on the slabs is untested.", "warnings": ["Nothing tests how far the two crystals would react in time, or whether this interface could be grown. Other faces, endings or oxygen contents can give very different values."], "caution": "Some of these results are doubtful; see the notes after them.", "substrate": {"formula": "Ba2NF", "space_group": "R-3m", "lattice_lengths_A": [3.977, 3.977, 19.709], "face": "(10-11)", "cells_in_the_ending": 2, "outer_planes_before_relaxing": "F, Ba₂ at 0.8 Å, N₂ at 1.7 Å, Ba₂ at 2.6 Å", "on_the_relaxed_bare_face": "each element's outermost atom lies at a depth of 0.0 Å for F, 0.4 Å for Ba and 1.4 Å for N", "hse06_gap_eV": 1.84, "r2scan_rvv10_gap_without_spin_orbit_coupling_eV": 1.1, "spin_orbit_coupling_included": true, "bare_ionisation_energy_eV": 2.62, "bare_electron_affinity_eV": 0.78}, "film": {"formula": "TaB", "space_group": "Cmcm", "lattice_lengths_A": [3.273, 8.664, 3.15], "face": "(010)", "cells_in_the_ending": 1, "outer_planes_before_relaxing": "Ta, B at 0.7 Å, B at 1.8 Å, Ta at 2.5 Å", "on_the_relaxed_bare_face": "each element's outermost atom lies at a depth of 0.0 Å for Ta and 0.7 Å for B", "note": "The lattice lengths are the unstrained crystal's, and the bare levels the strained film's.", "bare_work_function_eV": 4.19}, "fit": "10 cells of TaB(010) on 4 of Ba₂NF(10-11), with [10-1] along [2-31-1], in 106.1 Å² and 232 atoms; the film is strained by +4.5% and −1.6% in the plane and −0.4% along its normal", "values": {"electron_barrier_eV": -0.04, "hole_barrier_eV": 1.88, "work_of_separation_J_per_m2": 2.16, "shortest_distance_across_A": 1.91, "interface_dipole_eV": 3.45}, "standard_errors": {"electron_barrier_eV": 0.2, "hole_barrier_eV": 0.2, "interface_dipole_eV": 0.2}, "definitions": {"electron_barrier_eV": "The substrate's conduction edge less the Fermi level.", "hole_barrier_eV": "The Fermi level less the substrate's valence edge.", "work_of_separation_J_per_m2": "The energy to part the interface into two relaxed slabs, with the film still strained.", "shortest_distance_across_A": "The shortest distance between an atom of the substrate and one of the film.", "interface_dipole_eV": "How far joining raises the film's levels against the substrate's, from where a common vacuum level puts them.", "standard_errors": "Rough allowances for tied endings, a field in a slab, charge in r²SCAN's bands or a semimetal's gap on the k-mesh. They aren't statistical, and leave out the method's own error."}, "search": ["the learned potential PET-MAD, with D3's dispersion, relaxed 32 placings of 2 pairs of endings, and has a work of separation of 2.11 J/m² for this one", "Ba₂NF(10-11) is made neutral by a partly filled outer plane, and ends, before relaxing and in 2 cells of its face, in F, Ba₂ at 0.8 Å, N₂ at 1.7 Å, Ba₂ at 2.6 Å", "TaB ends, before relaxing and in one cell of its face, in Ta, B at 0.7 Å, B at 1.8 Å, Ta at 2.5 Å"], "other_endings": ["in the same DFT with TaB ending in B, Ta at 0.7 Å, Ta at 2.5 Å, which ranks 1.20 J/m² behind: electron barrier 1.36 eV, hole barrier 0.48 eV, dipole +2.80 eV and work of separation 0.81 J/m², with a bare work function of 4.95 eV for TaB and Ta–F nearest across (its joined cell's furthest atom, of F, moved 0.68 Å; less sure, for charge in r²SCAN's own bands)"], "bonding": "shortest distance across 1.91 Å (Ta–N, the film's atom first); contacts within 1.17 times their covalent radii and 0.7 Å of both atoms' shortest: Ta–N 4.7 per nm² at 1.91–2.21 Å, Ta–F 1.9 per nm² at 2.14–2.18 Å, Ta–Ba 4.7 per nm² at 2.88–3.72 Å, B–Ba 3.8 per nm² at 3.16–3.31 Å", "structure": {"cell_A": [[-5.965, -6.669, 0.0], [9.942, -6.669, 0.0], [0.0, 0.0, 50.4]], "symbols": "F Ba Ba N N Ba Ba F F Ba Ba N N Ba Ba F F Ba Ba N N Ba Ba F F Ba Ba N N Ba Ba F F Ba Ba N N Ba Ba F F Ba Ba N N Ba Ba F F Ba Ba N N Ba Ba F F Ba Ba N N Ba Ba F F Ba Ba N N Ba Ba F F Ba Ba N N Ba Ba F F Ba Ba N N Ba Ba F F Ba Ba N N Ba Ba F F Ba Ba N N Ba Ba F F Ba Ba N N Ba Ba F Ta B B Ta Ta B B Ta Ta B B Ta Ta B B Ta Ta B B Ta Ta B B Ta Ta B B Ta Ta B B Ta Ta B B Ta Ta B B Ta Ta B B Ta Ta B B Ta Ta B B Ta Ta B B Ta Ta B B Ta Ta B B Ta Ta B B Ta Ta B B Ta Ta B B Ta Ta B B Ta Ta B B Ta Ta B B Ta Ta B B Ta Ta B B Ta Ta B B Ta Ta B B Ta Ta B B Ta Ta B B Ta Ta B B Ta Ta B B Ta", "substrate_atoms": 112, "positions_from_the_learned_potential_A": [[7.97, -6.8, 7.44], [3.89, -11.68, 7.84], [-1.88, -5.05, 7.81], [5.96, -10.33, 8.92], [-0.02, -3.72, 8.8], [7.93, -8.54, 9.4], [4.0, -8.57, 9.61], [4.0, -13.18, 10.21], [-2.0, -6.55, 10.18], [-3.96, -4.63, 11.23], [-0.03, -4.61, 11.27], [-1.96, -2.91, 12.21], [3.97, -9.57, 12.04], [-0.0, -1.29, 12.97], [5.97, -7.96, 12.97], [-3.98, -6.0, 13.8], [-0.0, -6.0, 13.8], [-1.99, -4.05, 14.62], [3.98, -10.72, 14.62], [-0.0, -2.37, 15.5], [5.97, -9.04, 15.5], [3.98, -7.36, 16.37], [7.95, -7.36, 16.37], [-1.99, -5.41, 17.19], [3.98, -12.08, 17.19], [0.0, -3.46, 18.02], [5.97, -10.12, 18.02], [3.98, -8.45, 18.89], [7.95, -8.45, 18.89], [5.97, -6.77, 19.76], [-0.0, -0.1, 19.76], [-0.0, -4.82, 20.58], [-3.98, -4.82, 20.58], [3.98, -9.53, 21.41], [-1.99, -2.86, 21.41], [5.97, -7.85, 22.28], [-0.0, -1.19, 22.28], [-0.0, -6.18, 23.15], [-3.98, -6.18, 23.15], [3.98, -10.89, 23.98], [-1.99, -4.22, 23.98], [5.97, -8.94, 24.8], [0.0, -2.27, 24.8], [7.98, -7.17, 25.85], [3.98, -7.22, 25.92], [3.99, -12.29, 26.37], [-1.96, -5.63, 26.22], [6.06, -10.08, 27.35], [-0.08, -3.55, 27.28], [8.03, -8.6, 28.6], [3.94, -8.46, 28.45], [1.7, -7.09, 29.78], [5.88, -7.17, 30.18], [-3.65, -5.26, 29.31], [-0.26, -5.41, 29.26], [4.31, -10.53, 29.84], [0.01, -6.8, 7.44], [1.9, -5.02, 7.84], [6.07, -5.05, 7.81], [3.97, -3.66, 8.92], [1.97, -10.39, 8.8], [-0.02, -8.54, 9.4], [2.01, -1.9, 9.61], [2.01, -6.52, 10.21], [5.95, -6.55, 10.18], [4.0, -4.63, 11.23], [1.96, -11.28, 11.27], [0.03, -9.58, 12.21], [1.98, -2.9, 12.04], [1.99, -7.96, 12.97], [-1.99, -7.96, 12.97], [3.98, -6.0, 13.8], [7.95, -6.0, 13.8], [5.97, -4.05, 14.62], [1.99, -4.05, 14.62], [1.99, -9.04, 15.5], [-1.99, -9.04, 15.5], [-3.98, -7.36, 16.37], [-0.0, -7.36, 16.37], [5.97, -5.41, 17.19], [1.99, -5.41, 17.19], [1.99, -10.12, 18.02], [3.98, -3.46, 18.02], [1.99, -1.78, 18.89], [-0.0, -8.45, 18.89], [-1.99, -6.77, 19.76], [1.99, -6.77, 19.76], [1.99, -11.49, 20.58], [3.98, -4.82, 20.58], [1.99, -2.86, 21.41], [0.0, -9.53, 21.41], [-1.99, -7.85, 22.28], [1.99, -7.85, 22.28], [7.95, -6.18, 23.15], [3.98, -6.18, 23.15], [1.99, -4.22, 23.98], [5.97, -4.22, 23.98], [-1.99, -8.94, 24.8], [1.99, -8.94, 24.8], [-0.01, -7.16, 25.69], [-3.96, -7.19, 25.83], [1.93, -5.67, 26.35], [5.97, -5.63, 26.38], [4.05, -3.63, 27.35], [2.03, -10.27, 27.44], [-0.01, -8.88, 28.84], [2.08, -1.84, 28.32], [0.41, -0.41, 29.77], [-1.96, -7.3, 29.78], [3.63, -5.25, 29.48], [2.21, -12.06, 29.49], [1.5, -3.77, 29.85], [6.28, -10.54, 42.96], [-1.98, -5.54, 42.24], [-3.57, -5.54, 41.24], [-1.87, -7.21, 40.49], [-3.57, -5.54, 38.69], [-1.88, -7.2, 37.97], [6.28, -10.54, 36.93], [-1.98, -5.54, 36.19], [6.28, -10.6, 34.4], [-1.98, -5.57, 33.57], [-3.6, -5.58, 32.55], [-1.91, -7.27, 31.7], [-3.47, -7.21, 42.96], [-1.78, -8.88, 42.24], [2.6, -2.2, 41.24], [4.29, -3.87, 40.49], [2.6, -2.2, 38.69], [4.29, -3.87, 37.97], [-3.47, -7.2, 36.93], [-1.78, -8.86, 36.2], [-3.48, -7.2, 34.36], [-1.77, -8.84, 33.67], [2.59, -2.18, 32.65], [4.39, -3.85, 32.04], [9.26, -7.21, 42.96], [1.01, -2.21, 42.24], [-0.58, -2.2, 41.24], [1.11, -3.87, 40.49], [-0.58, -2.2, 38.69], [1.11, -3.87, 37.97], [9.26, -7.2, 36.93], [1.01, -2.2, 36.2], [9.25, -7.21, 34.4], [1.0, -2.18, 33.64], [-0.6, -2.2, 32.66], [1.15, -3.83, 31.95], [-0.49, -3.87, 42.96], [1.21, -5.54, 42.24], [-0.39, -5.54, 41.24], [1.31, -7.21, 40.49], [-0.38, -5.54, 38.69], [1.3, -7.2, 37.97], [-0.48, -3.87, 36.93], [1.21, -5.54, 36.19], [-0.49, -3.89, 34.37], [1.22, -5.55, 33.58], [-0.36, -5.57, 32.55], [1.5, -7.26, 31.7], [-0.29, -7.21, 42.96], [1.41, -8.88, 42.24], [-0.19, -8.87, 41.24], [1.51, -10.54, 40.49], [-0.19, -8.87, 38.69], [1.5, -10.54, 37.97], [-0.29, -7.2, 36.93], [1.41, -8.86, 36.21], [-0.28, -7.18, 34.36], [1.42, -8.83, 33.67], [-0.16, -8.79, 32.65], [1.44, -10.5, 32.04], [-0.09, -10.54, 42.96], [7.57, -5.54, 42.24], [5.98, -5.54, 41.24], [7.67, -7.21, 40.49], [5.98, -5.54, 38.69], [7.67, -7.2, 37.97], [-0.09, -10.54, 36.93], [7.57, -5.54, 36.22], [-0.09, -10.51, 34.43], [7.56, -5.55, 33.69], [5.98, -5.52, 32.77], [7.51, -7.26, 31.94], [2.7, -3.87, 42.96], [4.39, -5.54, 42.24], [2.8, -5.54, 41.24], [4.49, -7.21, 40.49], [2.8, -5.54, 38.69], [4.49, -7.2, 37.97], [2.7, -3.87, 36.93], [4.38, -5.53, 36.22], [2.7, -3.87, 34.39], [4.4, -5.56, 33.68], [2.85, -5.56, 32.61], [4.73, -7.25, 31.83], [2.9, -7.21, 42.96], [4.59, -8.88, 42.24], [2.99, -8.87, 41.24], [4.69, -10.54, 40.49], [3.0, -8.87, 38.69], [4.69, -10.54, 37.97], [2.9, -7.2, 36.93], [4.58, -8.88, 36.22], [2.91, -7.2, 34.39], [4.58, -8.88, 33.7], [3.02, -8.85, 32.66], [4.62, -10.52, 31.97], [3.09, -10.54, 42.96], [4.79, -12.21, 42.24], [3.19, -12.21, 41.24], [-5.06, -7.21, 40.49], [3.19, -12.21, 38.69], [-5.06, -7.2, 37.97], [3.09, -10.54, 36.93], [4.78, -12.21, 36.2], [3.1, -10.55, 34.41], [4.76, -12.23, 33.6], [3.13, -12.23, 32.62], [0.7, -0.53, 31.68], [6.08, -7.21, 42.96], [7.77, -8.88, 42.24], [6.18, -8.87, 41.24], [-2.07, -3.87, 40.49], [6.18, -8.87, 38.69], [-2.08, -3.87, 37.97], [6.08, -7.2, 36.93], [7.77, -8.88, 36.21], [6.08, -7.22, 34.45], [7.76, -8.88, 33.69], [6.16, -8.94, 32.76], [-2.08, -3.84, 31.95]], "relaxed_positions_A": [[7.97, -6.8, 7.44], [3.89, -11.68, 7.84], [-1.88, -5.05, 7.81], [5.96, -10.33, 8.92], [-0.02, -3.72, 8.8], [7.93, -8.54, 9.4], [4.0, -8.57, 9.61], [4.0, -13.18, 10.21], [-2.0, -6.55, 10.18], [-3.96, -4.63, 11.23], [-0.03, -4.61, 11.27], [-1.96, -2.91, 12.21], [3.97, -9.57, 12.04], [0.0, -1.29, 12.97], [5.97, -7.96, 12.97], [-3.98, -6.0, 13.8], [0.0, -6.0, 13.8], [-1.99, -4.05, 14.62], [3.98, -10.72, 14.62], [0.0, -2.37, 15.5], [5.97, -9.04, 15.5], [3.98, -7.36, 16.37], [7.95, -7.36, 16.37], [-1.99, -5.41, 17.19], [3.98, -12.08, 17.19], [0.0, -3.46, 18.02], [5.97, -10.12, 18.02], [3.98, -8.45, 18.89], [7.95, -8.45, 18.89], [5.97, -6.77, 19.76], [0.0, -0.1, 19.76], [0.0, -4.82, 20.58], [-3.98, -4.82, 20.58], [3.98, -9.53, 21.41], [-1.99, -2.86, 21.41], [5.97, -7.85, 22.28], [0.0, -1.19, 22.28], [0.0, -6.18, 23.15], [-3.98, -6.18, 23.15], [3.98, -10.89, 23.98], [-1.99, -4.22, 23.98], [5.97, -8.94, 24.8], [0.0, -2.27, 24.8], [8.01, -7.13, 25.56], [3.96, -7.18, 25.7], [3.95, -12.3, 26.45], [-1.99, -5.57, 26.26], [5.99, -10.06, 27.33], [0.0, -3.53, 27.25], [8.09, -8.53, 28.85], [3.89, -8.37, 28.54], [1.62, -7.03, 29.78], [5.93, -7.2, 30.36], [-3.65, -5.2, 29.36], [-0.32, -5.35, 29.28], [4.31, -10.45, 29.83], [0.01, -6.8, 7.44], [1.9, -5.02, 7.84], [6.07, -5.05, 7.81], [3.97, -3.66, 8.92], [1.97, -10.39, 8.8], [-0.02, -8.54, 9.4], [2.01, -1.9, 9.61], [2.01, -6.52, 10.21], [5.95, -6.55, 10.18], [4.0, -4.63, 11.23], [1.96, -11.28, 11.27], [0.03, -9.58, 12.21], [1.98, -2.9, 12.04], [1.99, -7.96, 12.97], [-1.99, -7.96, 12.97], [3.98, -6.0, 13.8], [7.95, -6.0, 13.8], [5.97, -4.05, 14.62], [1.99, -4.05, 14.62], [1.99, -9.04, 15.5], [-1.99, -9.04, 15.5], [-3.98, -7.36, 16.37], [0.0, -7.36, 16.37], [5.97, -5.41, 17.19], [1.99, -5.41, 17.19], [1.99, -10.12, 18.02], [3.98, -3.46, 18.02], [1.99, -1.78, 18.89], [0.0, -8.45, 18.89], [-1.99, -6.77, 19.76], [1.99, -6.77, 19.76], [1.99, -11.49, 20.58], [3.98, -4.82, 20.58], [1.99, -2.86, 21.41], [0.0, -9.53, 21.41], [-1.99, -7.85, 22.28], [1.99, -7.85, 22.28], [7.95, -6.18, 23.15], [3.98, -6.18, 23.15], [1.99, -4.22, 23.98], [5.97, -4.22, 23.98], [-1.99, -8.94, 24.8], [1.99, -8.94, 24.8], [-0.02, -7.12, 25.62], [-3.95, -7.18, 25.73], [1.96, -5.64, 26.43], [5.99, -5.63, 26.4], [4.03, -3.66, 27.25], [2.0, -10.27, 27.34], [-0.02, -8.82, 28.78], [2.1, -1.81, 28.32], [0.43, -0.39, 29.78], [-1.96, -7.3, 29.84], [3.65, -5.15, 29.63], [2.17, -11.95, 29.6], [1.44, -3.71, 29.84], [6.24, -10.51, 43.01], [-2.01, -5.51, 42.29], [-3.61, -5.51, 41.3], [-1.91, -7.18, 40.54], [-3.61, -5.51, 38.74], [-1.92, -7.17, 38.02], [6.24, -10.51, 36.98], [-2.01, -5.52, 36.24], [6.24, -10.55, 34.44], [-2.01, -5.53, 33.63], [-3.64, -5.53, 32.59], [-1.94, -7.23, 31.74], [-3.51, -7.18, 43.01], [-1.82, -8.84, 42.29], [2.56, -2.17, 41.3], [4.25, -3.84, 40.54], [2.56, -2.17, 38.74], [4.25, -3.84, 38.02], [-3.51, -7.17, 36.98], [-1.82, -8.83, 36.25], [-3.52, -7.17, 34.39], [-1.82, -8.81, 33.7], [2.54, -2.14, 32.68], [4.31, -3.81, 32.08], [9.22, -7.18, 43.01], [0.97, -2.18, 42.29], [-0.62, -2.17, 41.3], [1.07, -3.84, 40.54], [-0.62, -2.17, 38.74], [1.07, -3.84, 38.02], [9.22, -7.17, 36.98], [0.97, -2.17, 36.25], [9.2, -7.18, 34.42], [0.95, -2.15, 33.67], [-0.65, -2.16, 32.69], [1.12, -3.8, 31.95], [-0.52, -3.84, 43.01], [1.17, -5.51, 42.29], [-0.42, -5.51, 41.3], [1.27, -7.18, 40.54], [-0.42, -5.51, 38.74], [1.27, -7.17, 38.02], [-0.52, -3.84, 36.98], [1.17, -5.51, 36.24], [-0.51, -3.85, 34.42], [1.18, -5.5, 33.63], [-0.39, -5.52, 32.58], [1.45, -7.18, 31.69], [-0.33, -7.18, 43.01], [1.37, -8.84, 42.29], [-0.23, -8.84, 41.3], [1.47, -10.51, 40.54], [-0.23, -8.84, 38.74], [1.46, -10.51, 38.02], [-0.32, -7.17, 36.98], [1.37, -8.83, 36.25], [-0.31, -7.15, 34.4], [1.37, -8.8, 33.68], [-0.21, -8.76, 32.67], [1.39, -10.46, 32.05], [-0.13, -10.51, 43.01], [7.53, -5.51, 42.29], [5.94, -5.51, 41.3], [7.63, -7.18, 40.54], [5.94, -5.51, 38.74], [7.63, -7.17, 38.02], [-0.13, -10.51, 36.98], [7.53, -5.51, 36.26], [-0.12, -10.48, 34.47], [7.52, -5.51, 33.73], [5.93, -5.49, 32.8], [7.44, -7.24, 31.97], [2.66, -3.84, 43.01], [4.35, -5.51, 42.29], [2.76, -5.51, 41.3], [4.45, -7.18, 40.54], [2.76, -5.51, 38.74], [4.45, -7.17, 38.02], [2.66, -3.84, 36.98], [4.34, -5.5, 36.26], [2.65, -3.81, 34.44], [4.35, -5.51, 33.74], [2.8, -5.51, 32.65], [4.62, -7.2, 31.9], [2.86, -7.18, 43.01], [4.55, -8.84, 42.29], [2.96, -8.84, 41.3], [4.65, -10.51, 40.54], [2.96, -8.84, 38.74], [4.65, -10.51, 38.02], [2.86, -7.17, 36.98], [4.54, -8.84, 36.27], [2.87, -7.17, 34.43], [4.55, -8.86, 33.74], [2.98, -8.82, 32.68], [4.62, -10.49, 31.99], [3.05, -10.51, 43.01], [4.75, -12.18, 42.29], [3.15, -12.18, 41.3], [-5.09, -7.18, 40.54], [3.16, -12.17, 38.74], [-5.1, -7.17, 38.02], [3.06, -10.51, 36.98], [4.74, -12.18, 36.25], [3.05, -10.51, 34.44], [4.72, -12.18, 33.64], [3.1, -12.19, 32.65], [0.68, -0.49, 31.68], [6.04, -7.18, 43.01], [7.73, -8.84, 42.29], [6.14, -8.84, 41.3], [-2.11, -3.84, 40.54], [6.14, -8.84, 38.74], [-2.11, -3.84, 38.02], [6.04, -7.17, 36.98], [7.73, -8.85, 36.26], [6.04, -7.18, 34.47], [7.72, -8.86, 33.75], [6.12, -8.91, 32.8], [-2.1, -3.83, 32.0]], "largest_force_eV_per_A": 0.082}, "notes_on_the_results": {"warnings": ["Ba₂NF's bare levels, and so the dipole, are those of its partly filled plane, and may be far from a real surface's. So may the line-up, where the crystals hardly bond.", "The Fermi level has reached r²SCAN's own conduction band, whose carriers hold it back, so the barriers are less sure. The edges are read just behind the relaxed atoms.", "A negative barrier's size isn't reliable, since the edges were corrected after the charge had settled, and the k-mesh misses the band's extremum. It means that there is little or no barrier, and that the other is about the gap.", "The joined cell has rearranged, moving an atom of N in Ba₂NF by 1.4 Å, and another search could end elsewhere."]}, "run_times": ["structure search with the learned potential PET-MAD and D3 (232 atoms): 312 s on 16 vCPUs (AMD EPYC).", "r²SCAN+rVV10 potentials and edges of a bulk crystal in our DFT code (4 atoms): 5 s on 16 vCPUs (AMD EPYC).", "HSE06 band edges of a bulk crystal in our DFT code (4 atoms): 5 s on 16 vCPUs (AMD EPYC).", "r²SCAN+rVV10 relaxation of a slab in our DFT code, 5 runs (112 to 232 atoms): 89 to 1,786 s each on 16 vCPUs (AMD EPYC, Intel Xeon).", "r²SCAN+rVV10 single point of a slab in our DFT code, 2 runs (232 atoms): 494 to 527 s each on 60 vCPUs (AMD EPYC, Intel Xeon).", "r²SCAN+rVV10 single point of a slab in our DFT code, 3 runs (112 to 120 atoms): 73 to 484 s each on 16 vCPUs (Intel Xeon)."]}